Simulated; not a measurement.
{"series": "Core-level shifts of the host's atoms around a guest on a site of Se next to N on a site of Se in bulk 2H-WSe₂", "what_changes": "the guest and the charge, and with them at times the shape or the kind of site", "about": "These values are gathered from the members' own records, and the series may have further members that aren't given here. A pair of members is compared in the methods that have both. The methods disagree on it if two put it in opposite orders, each by more than any stated margin, and it's otherwise too close to tell if one is within that margin. Signs are counted likewise. A percentage is null where the mean size is within the margin. Agreement between methods doesn't show that they're right.", "quantities": [{"quantity": "the W 4f shift of the defect's own W, or else of the one whose bonds it changes most, or if our count of bonds finds none, of the one within 5.5 Å that has the largest initial-state shift, against its own site in the perfect crystal (or, if it's on none, the mean of the sites), in eV", "methods_and_checks": ["Each is a ΔSCF shift in VASP, with a whole core hole, on r²SCAN's structure in a cell of 120 sites, and is positive for a higher binding energy. A small v is a vacancy. This method missed its lab check: r²SCAN's shifts of hosts' atoms were a mean 56% off those measured for the same bonds at surfaces, at interfaces and in films, mostly too large at charged defects and too small at neutral ones, and its shifts of guests were 89% off. That of Si–H in silicon had the wrong sign, and no metal's line was checked."], "members": [{"member": "Cl_Se–N_Se(0)", "note": "The W is on or near a site of its own, 2.0 Å from the nearest part of the defect, and has 1 N at 2.00 Å, 4 Se at 2.52 to 2.54 Å and 1 Cl at 2.54 Å.", "r²SCAN": 0.38, "HSE06": 0.41, "PBEsol": 0.34}, {"member": "N_Se–N_Se(0)", "note": "The W is on or near a site of its own, 2.0 Å from the nearest part of the defect, and has 2 N at 2.00 Å and 4 Se at 2.56 to 2.59 Å.", "r²SCAN": 0.37, "HSE06": 0.44, "PBEsol": 0.32}], "agreement": {"margin": 0.1, "all methods": {"on_each_member's_sign": {"agree": 2, "disagree": 0}, "on_each_pair's_order": {"agree": 0, "disagree": 0, "too_close_to_tell": 1}}, "HSE06 against r²SCAN": {"on_each_member's_sign": {"agree": 2, "disagree": 0}, "on_each_pair's_order": {"agree": 0, "disagree": 0, "too_close_to_tell": 1}, "mean_difference": 0.05, "mean_absolute_difference_as_percent_of_the_mean_size": 13.3, "mean_absolute_difference_in_changes_between_members_as_percent_of_their_mean_size": null}, "PBEsol against r²SCAN": {"on_each_member's_sign": {"agree": 2, "disagree": 0}, "on_each_pair's_order": {"agree": 0, "disagree": 0, "too_close_to_tell": 1}, "mean_difference": -0.045, "mean_absolute_difference_as_percent_of_the_mean_size": 12.0, "mean_absolute_difference_in_changes_between_members_as_percent_of_their_mean_size": null}}}]}